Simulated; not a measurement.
{"material": "R-3c Ga₂O₃(0001) on F-43m GaSb(111)A", "family": "junctions of semiconductors and insulators", "design": {"substrate": "GaSb", "film": "Ga2O3 R-3c", "fit": 1}, "method": "One abrupt interface between two stoichiometric slabs in vacuum, at 0 K, with the film strained to the substrate. Indices are on the axes of each space group's standard setting. Each crystal was relaxed beforehand in r²SCAN+rVV10 in VASP. The learned potential PET-MAD ranked its faces and endings, and with D3 chose the arrangement, and but for magnetic metals and some other magnets set the film's thinning and inner displacements and each slab's far face, which DFT holds as they are. r²SCAN+rVV10 in our DFT code (PAW, 480 eV, dipole correction) relaxed up to 6 Å on each side of the interface, and the same atoms of each slab alone, for up to three pairs of endings. The values are those of the pair with the highest work of separation less the cost of its two cuts, which is the potential's less what the bare slabs gain in DFT. Band edges are those of the unstrained bulk crystals in HSE06, plus any spin–orbit shift from r²SCAN in VASP, lined up by the atoms' potentials in each slab's middle, and followed to the interface along any field there.", "check_against_measurements": {"summary": "The valence offsets were compared with published measurements on 103 pairs, whatever face was measured, and the conduction offsets on 40, many of them derived from measured gaps. They were 0.91 and 0.93 eV off (root mean square). Half of the valence offsets were within 0.38 eV, but 19 missed by over 1 eV, and the worst by 3.9 eV. Sorted afterwards, those with a face that is said to be made neutral by a partly filled plane, or with a warning of a field, did no better than predicting no change, and those with a gap of over 6 eV were about 1.2 eV off. The work and the dipole are unchecked. About a fifth of the library was added after this comparison: most of its magnets, ordered alloys and semimetals, every crystal of over 24 atoms, and those with Pr, Nd or a noble gas.", "properties": {"valence offset": {"bar": "missed, with a mean error in a change of 0.92 eV, against a bar of 0.35 and 1.76 for predicting no change", "least_change_taken_as_resolved": "0.95 eV"}, "conduction offset": {"bar": "missed, with a mean error in a change of 0.70 eV, against a bar of 0.35 and 1.42 for predicting no change", "least_change_taken_as_resolved": "0.95 eV"}}}, "known_limit": "Our DFT code often warns that a k-mesh, which is shifted off Γ, lacks the crystal's symmetry. For 107 bulk crystals with that warning, the HSE06 gaps were within 0.1 eV of VASP's. Its effect on the slabs is untested.", "warnings": ["Nothing tests how far the two crystals would react in time, or whether this interface could be grown. Other faces, endings or oxygen contents can give very different values."], "caution": "Some of these results are doubtful; see the notes after them.", "substrate": {"formula": "GaSb", "space_group": "F-43m", "lattice_lengths_A": [6.11, 6.11, 6.11], "face": "(111)A", "cells_in_the_ending": 4, "outer_planes_before_relaxing": "Ga₃, Sb₄ at 0.9 Å", "on_the_relaxed_bare_face": "each element's outermost atom lies at a depth of 0.0 Å for Ga and 0.0 Å for Sb", "hse06_gap_eV": 0.61, "r2scan_rvv10_gap_without_spin_orbit_coupling_eV": 0.49, "spin_orbit_coupling_included": true, "bare_ionisation_energy_eV": 4.17, "bare_electron_affinity_eV": 3.56}, "film": {"formula": "Ga2O3", "space_group": "R-3c", "lattice_lengths_A": [4.985, 4.985, 13.421], "face": "(0001)", "cells_in_the_ending": 1, "outer_planes_before_relaxing": "Ga, O₃ at 0.8 Å, Ga at 1.6 Å, Ga at 2.2 Å", "on_the_relaxed_bare_face": "each element's outermost atom lies at a depth of 0.0 Å for Ga and 0.1 Å for O", "note": "The lattice lengths are the unstrained crystal's, and the bare levels the strained film's.", "hse06_gap_eV": 4.63, "r2scan_rvv10_gap_without_spin_orbit_coupling_eV": 3.53, "spin_orbit_coupling_included": true, "bare_ionisation_energy_eV": 7.96, "bare_electron_affinity_eV": 3.32}, "fit": "3 cells of Ga₂O₃(0001) on 4 of GaSb(111)A, with [1-100] along [10-1], in 64.7 Å² and 176 atoms; the film is strained by +0.1% and +0.1% in the plane and +0.0% along its normal", "values": {"valence_offset_eV": -4.16, "conduction_offset_eV": -0.14, "work_of_separation_J_per_m2": 0.83, "shortest_distance_across_A": 2.08, "interface_dipole_eV": -0.38, "alignment": "between types I and II, as the two conduction edges are nearly level"}, "standard_errors": {}, "definitions": {"valence_offset_eV": "The film's valence edge less the substrate's.", "conduction_offset_eV": "The film's conduction edge less the substrate's.", "work_of_separation_J_per_m2": "The energy to part the interface into two relaxed slabs, with the film still strained.", "shortest_distance_across_A": "The shortest distance between an atom of the substrate and one of the film.", "interface_dipole_eV": "How far joining raises the film's levels against the substrate's, from where a common vacuum level puts them."}, "search": ["the learned potential PET-MAD, with D3's dispersion, relaxed 32 placings of 2 pairs of endings, and has a work of separation of 0.95 J/m² for this one", "GaSb(111)A is made neutral by a partly filled outer plane, and ends, before relaxing and in 4 cells of its face, in Ga₃, Sb₄ at 0.9 Å", "Ga₂O₃ ends, before relaxing and in one cell of its face, in Ga, O₃ at 0.8 Å, Ga at 1.6 Å, Ga at 2.2 Å"], "other_endings": ["in the same DFT with GaSb ending in Sb, Ga₄ at 2.6 Å, which ranks 0.14 J/m² behind: valence offset −4.13 eV, conduction offset −0.11 eV, dipole −0.81 eV and work of separation 0.82 J/m², with a bare ionisation energy of 4.63 eV for GaSb and O–Sb nearest across (its joined cell's furthest atom, of Ga, moved 1.20 Å; less sure, for a rearranged joined cell and a rearranged bare slab)"], "bonding": "shortest distance across 2.08 Å (O–Ga, the film's atom first); contacts within 1.17 times their covalent radii and 0.7 Å of both atoms' shortest: O–Ga 4.6 per nm² at 2.08–2.13 Å, Ga–Sb 4.6 per nm² at 2.54–2.97 Å", "structure": {"cell_A": [[8.64, 0.0, 0.0], [-4.32, 7.483, 0.0], [0.0, 0.0, 56.0]], "symbols": "Ga Sb Sb Sb Sb Ga Ga Ga Ga Sb Sb Sb Sb Ga Ga Ga Ga Sb Sb Sb Sb Ga Ga Ga Ga Sb Sb Sb Sb Ga Ga Ga Ga Sb Sb Sb Sb Ga Ga Ga Ga Sb Sb Sb Sb Ga Ga Ga Ga Sb Sb Sb Sb Ga Ga Ga Ga O O O Ga Ga O O O Ga Ga O O O Ga Ga O O O Ga Ga O O O Ga Ga O O O Ga Ga O O O Ga Ga O O O Ga Ga O O O Ga Ga O O O Ga Ga O O O Ga Ga O O O Ga Ga O O O Ga Ga O O O Ga Ga O O O Ga Ga O O O Ga Ga O O O Ga Ga O O O Ga Ga O O O Ga Ga O O O Ga Ga O O O Ga Ga O O O Ga Ga O O O Ga Ga O O O Ga", "substrate_atoms": 56, "positions_from_the_learned_potential_A": [[6.5, 1.23, 7.37], [2.17, 6.34, 8.75], [4.43, 2.43, 8.75], [-2.15, 6.23, 8.48], [-0.08, 2.44, 8.75], [-4.19, 7.41, 9.67], [-2.15, 3.88, 9.67], [-0.11, 7.41, 9.67], [2.17, 3.74, 9.33], [-4.31, 7.48, 12.31], [-2.16, 3.75, 12.31], [-0.01, 7.48, 12.31], [2.16, 3.74, 12.14], [2.16, 1.25, 13.15], [-0.0, 4.99, 13.15], [6.48, 1.25, 13.15], [4.32, 4.99, 13.15], [2.16, 1.25, 15.79], [-0.0, 4.99, 15.79], [6.48, 1.25, 15.79], [4.32, 4.99, 15.79], [4.32, 2.49, 16.67], [2.16, 6.24, 16.67], [0.0, 2.49, 16.67], [-2.16, 6.24, 16.67], [4.32, 2.49, 19.32], [2.16, 6.24, 19.32], [0.0, 2.49, 19.32], [-2.16, 6.24, 19.32], [-2.16, 3.74, 20.2], [-0.0, 0.0, 20.2], [2.16, 3.74, 20.2], [4.32, 0.0, 20.2], [-2.16, 3.74, 22.85], [-0.0, 0.0, 22.85], [2.16, 3.74, 22.85], [4.32, 0.0, 22.85], [-0.0, 4.99, 23.73], [2.16, 1.25, 23.73], [4.32, 4.99, 23.73], [6.48, 1.25, 23.73], [-0.02, 4.98, 26.39], [2.16, 1.24, 26.36], [4.31, 5.04, 26.35], [6.52, 1.24, 26.35], [2.13, 6.24, 27.3], [4.34, 2.52, 27.13], [-2.17, 6.24, 27.32], [0.02, 2.49, 27.32], [2.42, 6.45, 29.88], [4.35, 2.53, 29.83], [-2.4, 6.39, 29.93], [0.08, 2.24, 29.93], [-1.81, 3.92, 30.64], [0.01, 7.25, 30.61], [1.99, 3.97, 30.6], [4.45, 2.6, 48.63], [2.89, 3.43, 48.5], [4.51, 0.83, 48.5], [1.63, 6.03, 48.5], [3.01, 5.09, 47.61], [1.57, 2.6, 47.26], [1.68, 4.32, 46.26], [4.35, 4.33, 46.26], [3.0, 6.64, 46.26], [4.45, 2.6, 45.41], [3.01, 5.1, 44.84], [5.76, 3.36, 44.01], [3.14, 3.36, 44.01], [4.45, 1.09, 44.01], [1.57, 2.6, 43.19], [4.45, 2.6, 42.6], [4.58, 4.34, 41.77], [2.88, 1.84, 41.78], [1.57, 4.12, 41.77], [3.01, 5.1, 40.95], [1.57, 2.6, 40.36], [4.32, 5.85, 39.54], [1.7, 5.85, 39.54], [3.01, 3.58, 39.54], [4.45, 2.6, 38.71], [3.01, 5.1, 38.12], [3.18, 1.82, 37.29], [5.76, 1.89, 37.29], [4.41, 4.09, 37.29], [1.64, 2.56, 36.51], [4.44, 2.6, 35.83], [2.86, 3.38, 35.03], [4.57, 0.83, 35.03], [1.46, 5.88, 34.75], [3.07, 5.08, 34.01], [1.55, 2.55, 33.68], [1.66, 4.17, 32.59], [4.38, 4.35, 32.84], [3.03, 6.66, 32.84], [4.44, 2.6, 32.38], [0.13, 5.1, 48.63], [-1.43, 5.92, 48.5], [0.19, 3.33, 48.5], [1.63, 1.04, 48.5], [3.01, 0.11, 47.61], [-2.75, 5.09, 47.26], [-2.64, 6.81, 46.26], [0.03, 6.82, 46.26], [3.0, 1.65, 46.26], [0.13, 5.1, 45.41], [3.01, 0.11, 44.84], [1.44, 5.85, 44.01], [-1.18, 5.85, 44.01], [0.13, 3.58, 44.01], [-2.75, 5.1, 43.19], [0.13, 5.1, 42.6], [0.26, 6.83, 41.77], [-1.44, 4.34, 41.78], [-2.75, 6.61, 41.77], [3.01, 0.11, 40.95], [-2.75, 5.1, 40.36], [4.32, 0.87, 39.54], [1.7, 0.86, 39.54], [-1.31, 6.07, 39.54], [0.13, 5.1, 38.71], [3.01, 0.11, 38.12], [-1.2, 4.36, 37.26], [1.43, 4.31, 37.25], [0.16, 6.61, 37.25], [-2.82, 5.05, 36.51], [0.13, 5.09, 35.97], [-1.23, 5.85, 34.78], [0.15, 3.54, 34.78], [1.58, 1.11, 35.11], [2.98, 0.16, 34.03], [-2.78, 5.13, 33.68], [-2.69, 6.82, 32.88], [0.12, 6.87, 32.6], [2.96, 1.66, 32.85], [0.13, 5.08, 33.24], [0.13, 0.11, 48.63], [7.21, 0.94, 48.5], [4.51, 5.82, 48.5], [5.95, 3.54, 48.5], [-1.31, 2.6, 47.61], [5.89, 0.11, 47.26], [6.0, 1.83, 46.26], [0.03, 1.83, 46.26], [-1.32, 4.14, 46.26], [0.13, 0.11, 45.41], [-1.31, 2.6, 44.84], [1.44, 0.87, 44.01], [7.46, 0.86, 44.01], [4.45, 6.07, 44.01], [5.89, 0.11, 43.19], [0.13, 0.11, 42.6], [0.26, 1.84, 41.77], [2.88, 6.83, 41.78], [5.89, 1.62, 41.77], [-1.31, 2.6, 40.95], [5.89, 0.11, 40.36], [-0.0, 3.36, 39.54], [6.02, 3.36, 39.54], [7.33, 1.09, 39.54], [0.13, 0.11, 38.71], [-1.31, 2.6, 38.12], [3.11, 6.82, 37.26], [-2.86, 6.82, 37.26], [0.13, 1.65, 37.26], [5.89, 0.19, 36.51], [0.13, 0.1, 35.86], [7.17, 0.84, 35.09], [4.59, 5.83, 35.1], [5.92, 3.58, 35.04], [-1.35, 2.54, 34.03], [5.93, 0.1, 33.65], [6.0, 1.78, 32.84], [0.03, 1.78, 32.89], [-1.43, 4.2, 32.61], [0.14, 0.11, 32.13]], "relaxed_positions_A": [[6.5, 1.23, 7.37], [2.17, 6.34, 8.75], [4.43, 2.43, 8.75], [-2.15, 6.23, 8.48], [-0.08, 2.44, 8.75], [-4.19, 7.41, 9.67], [-2.15, 3.88, 9.67], [-0.11, 7.41, 9.67], [2.17, 3.74, 9.33], [-4.31, 7.48, 12.31], [-2.16, 3.75, 12.31], [-0.01, 7.48, 12.31], [2.16, 3.74, 12.14], [2.16, 1.25, 13.15], [0.0, 4.99, 13.15], [6.48, 1.25, 13.15], [4.32, 4.99, 13.15], [2.16, 1.25, 15.79], [0.0, 4.99, 15.79], [6.48, 1.25, 15.79], [4.32, 4.99, 15.79], [4.32, 2.49, 16.67], [2.16, 6.24, 16.67], [0.0, 2.49, 16.67], [-2.16, 6.24, 16.67], [4.32, 2.49, 19.32], [2.16, 6.24, 19.32], [0.0, 2.49, 19.32], [-2.16, 6.24, 19.32], [-2.16, 3.74, 20.2], [0.0, 0.0, 20.2], [2.16, 3.74, 20.2], [4.32, 0.0, 20.2], [-2.16, 3.74, 22.85], [0.0, 0.0, 22.85], [2.16, 3.74, 22.85], [4.32, 0.0, 22.85], [0.0, 4.99, 23.73], [2.16, 1.25, 23.73], [4.32, 4.99, 23.73], [6.48, 1.25, 23.73], [-0.07, 4.98, 26.4], [2.13, 1.24, 26.37], [4.27, 5.05, 26.37], [6.52, 1.21, 26.37], [2.07, 6.21, 27.32], [4.34, 2.51, 27.05], [-2.21, 6.25, 27.34], [-0.0, 2.5, 27.33], [2.38, 6.44, 29.91], [4.36, 2.52, 29.8], [-2.43, 6.38, 30.0], [0.1, 2.26, 29.98], [-1.85, 3.89, 30.61], [-0.02, 7.28, 30.59], [2.03, 3.94, 30.57], [4.46, 2.61, 48.61], [2.89, 3.44, 48.48], [4.52, 0.84, 48.48], [1.63, 6.04, 48.48], [3.01, 5.1, 47.59], [1.57, 2.61, 47.24], [1.68, 4.33, 46.24], [4.35, 4.34, 46.24], [3.01, 6.65, 46.24], [4.45, 2.61, 45.39], [3.01, 5.1, 44.82], [5.77, 3.37, 43.99], [3.14, 3.37, 43.99], [4.46, 1.09, 43.99], [1.57, 2.61, 43.17], [4.45, 2.61, 42.58], [4.58, 4.35, 41.75], [2.88, 1.85, 41.76], [1.57, 4.13, 41.75], [3.01, 5.1, 40.93], [1.57, 2.61, 40.34], [4.33, 5.86, 39.52], [1.7, 5.86, 39.52], [3.02, 3.59, 39.52], [4.45, 2.61, 38.69], [3.01, 5.1, 38.1], [3.17, 1.84, 37.3], [5.76, 1.89, 37.31], [4.43, 4.11, 37.3], [1.63, 2.57, 36.48], [4.45, 2.61, 35.81], [2.86, 3.39, 35.06], [4.57, 0.83, 35.07], [1.45, 5.88, 34.76], [3.08, 5.09, 33.99], [1.55, 2.54, 33.68], [1.69, 4.17, 32.62], [4.41, 4.33, 32.87], [3.07, 6.68, 32.88], [4.45, 2.59, 32.34], [0.14, 5.1, 48.61], [-1.43, 5.93, 48.48], [0.2, 3.34, 48.48], [1.63, 1.05, 48.48], [3.01, 0.11, 47.59], [-2.75, 5.1, 47.24], [-2.64, 6.82, 46.24], [0.03, 6.83, 46.24], [3.01, 1.66, 46.24], [0.13, 5.1, 45.39], [3.01, 0.12, 44.82], [1.45, 5.86, 43.99], [-1.18, 5.86, 43.99], [0.14, 3.59, 43.99], [-2.75, 5.1, 43.17], [0.13, 5.1, 42.58], [0.26, 6.84, 41.75], [-1.44, 4.35, 41.76], [-2.75, 6.62, 41.75], [3.01, 0.12, 40.93], [-2.75, 5.1, 40.34], [4.33, 0.87, 39.52], [1.7, 0.87, 39.52], [-1.3, 6.08, 39.52], [0.13, 5.1, 38.69], [3.01, 0.12, 38.1], [-1.19, 4.37, 37.28], [1.43, 4.32, 37.27], [0.17, 6.62, 37.27], [-2.8, 5.07, 36.48], [0.13, 5.09, 35.96], [-1.29, 5.86, 34.9], [0.17, 3.5, 34.86], [1.59, 1.11, 35.14], [2.99, 0.15, 34.05], [-2.77, 5.14, 33.68], [-2.69, 6.84, 32.95], [0.11, 6.87, 32.64], [2.99, 1.66, 32.89], [0.17, 5.09, 33.18], [0.14, 0.12, 48.61], [7.21, 0.94, 48.48], [4.52, 5.83, 48.48], [5.96, 3.55, 48.48], [-1.31, 2.61, 47.59], [5.89, 0.11, 47.24], [6.0, 1.83, 46.24], [0.03, 1.84, 46.24], [-1.31, 4.15, 46.24], [0.13, 0.12, 45.39], [-1.31, 2.61, 44.82], [1.45, 0.87, 43.99], [7.46, 0.87, 43.99], [4.46, 6.08, 43.99], [5.89, 0.12, 43.17], [0.13, 0.12, 42.58], [0.26, 1.85, 41.75], [2.88, 6.84, 41.76], [5.89, 1.63, 41.75], [-1.31, 2.61, 40.93], [5.89, 0.12, 40.34], [0.01, 3.37, 39.52], [6.02, 3.37, 39.52], [7.34, 1.09, 39.52], [0.13, 0.12, 38.69], [-1.31, 2.61, 38.1], [3.11, 6.83, 37.27], [-2.86, 6.82, 37.29], [0.13, 1.65, 37.28], [5.89, 0.2, 36.49], [0.13, 0.1, 35.83], [7.17, 0.85, 35.12], [4.58, 5.82, 35.12], [5.93, 3.58, 35.07], [-1.34, 2.55, 34.03], [5.96, 0.11, 33.65], [5.99, 1.79, 32.87], [0.04, 1.75, 32.94], [-1.39, 4.2, 32.67], [0.16, 0.1, 32.03]], "largest_force_eV_per_A": 0.054}, "notes_on_the_results": {"warnings": ["The slab of GaSb carries a field, by which its levels are put 0.15 eV lower at the interface than in its middle. The values are less sure for that.", "Alone, the slab of GaSb has states deep in its gap, as a face that isn't fully reconstructed does. Its bare levels, the dipole and the work may therefore be far from a real surface's, and so may the line-up where the crystals hardly bond.", "The joined cell has rearranged, moving an atom of Ga in Ga₂O₃ by 1.2 Å, and another search could end elsewhere."]}, "run_times": ["structure search with the learned potential PET-MAD and D3 (176 atoms): 717 s on 16 vCPUs (AMD EPYC).", "r²SCAN+rVV10 potentials and edges of a bulk crystal in our DFT code, 2 runs (2 to 10 atoms): 4 to 5 s each on 16 vCPUs (AMD EPYC).", "HSE06 band edges of a bulk crystal in our DFT code, 2 runs (2 to 10 atoms): 7 to 8 s each on 16 vCPUs (AMD EPYC).", "r²SCAN+rVV10 relaxation of a slab in our DFT code, 5 runs (56 to 176 atoms): 57 to 500 s each on 16 vCPUs (AMD EPYC, Intel Xeon).", "r²SCAN+rVV10 single point of a slab in our DFT code, 2 runs (176 atoms): 281 to 295 s each on 60 vCPUs (AMD EPYC, Intel Xeon).", "r²SCAN+rVV10 single point of a slab in our DFT code, 3 runs (56 to 120 atoms): 53 to 98 s each on 16 vCPUs (AMD EPYC)."]}